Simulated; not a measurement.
{"material": "P4/nmm ThOSe(001) on F-43m AlAs(100)", "family": "junctions of semiconductors and insulators", "design": {"substrate": "AlAs", "film": "ThOSe", "fit": 1}, "method": "One abrupt interface between two stoichiometric slabs in vacuum, at 0 K, with the film strained to the substrate. Indices are on the axes of each space group's standard setting. Each crystal was relaxed beforehand in r²SCAN+rVV10 in VASP. The learned potential PET-MAD ranked its faces and endings, and with D3 chose the arrangement, and but for magnetic metals and some other magnets set the film's thinning and inner displacements and each slab's far face, which DFT holds as they are. r²SCAN+rVV10 in our DFT code (PAW, 480 eV, dipole correction) relaxed up to 6 Å on each side of the interface, and the same atoms of each slab alone, for up to three pairs of endings. The values are those of the pair with the highest work of separation less the cost of its two cuts, which is the potential's less what the bare slabs gain in DFT. Band edges are those of the unstrained bulk crystals in HSE06, plus any spin–orbit shift from r²SCAN in VASP, lined up by the atoms' potentials in each slab's middle, and followed to the interface along any field there.", "check_against_measurements": {"summary": "The valence offsets were compared with published measurements on 103 pairs, whatever face was measured, and the conduction offsets on 40, many of them derived from measured gaps. They were 0.91 and 0.93 eV off (root mean square). Half of the valence offsets were within 0.38 eV, but 19 missed by over 1 eV, and the worst by 3.9 eV. Sorted afterwards, those with a face that is said to be made neutral by a partly filled plane, or with a warning of a field, did no better than predicting no change, and those with a gap of over 6 eV were about 1.2 eV off. The work and the dipole are unchecked. About a fifth of the library was added after this comparison: most of its magnets, ordered alloys and semimetals, every crystal of over 24 atoms, and those with Pr, Nd or a noble gas.", "properties": {"valence offset": {"bar": "missed, with a mean error in a change of 0.92 eV, against a bar of 0.35 and 1.76 for predicting no change", "least_change_taken_as_resolved": "0.95 eV"}, "conduction offset": {"bar": "missed, with a mean error in a change of 0.70 eV, against a bar of 0.35 and 1.42 for predicting no change", "least_change_taken_as_resolved": "0.95 eV"}}}, "known_limit": "Our DFT code often warns that a k-mesh, which is shifted off Γ, lacks the crystal's symmetry. For 107 bulk crystals with that warning, the HSE06 gaps were within 0.1 eV of VASP's. Its effect on the slabs is untested.", "warnings": ["Nothing tests how far the two crystals would react in time, or whether this interface could be grown. Other faces, endings or oxygen contents can give very different values."], "caution": "Some of these results are doubtful; see the notes after them.", "substrate": {"formula": "AlAs", "space_group": "F-43m", "lattice_lengths_A": [5.667, 5.667, 5.667], "face": "(100)", "cells_in_the_ending": 2, "outer_planes_before_relaxing": "Al, As₂ at 1.4 Å, Al₂ at 2.8 Å", "on_the_relaxed_bare_face": "each element's outermost atom lies at a depth of 0.0 Å for As and 0.1 Å for Al", "hse06_gap_eV": 1.98, "r2scan_rvv10_gap_without_spin_orbit_coupling_eV": 1.76, "spin_orbit_coupling_included": true, "bare_ionisation_energy_eV": 5.73, "bare_electron_affinity_eV": 3.75}, "film": {"formula": "ThOSe", "space_group": "P4/nmm", "lattice_lengths_A": [4.03, 4.03, 7.042], "face": "(001)", "cells_in_the_ending": 1, "outer_planes_before_relaxing": "Se, Th at 1.2 Å, O₂ at 2.5 Å", "on_the_relaxed_bare_face": "each element's outermost atom lies at a depth of 0.0 Å for Se, 1.3 Å for Th and 2.6 Å for O", "note": "The lattice lengths are the unstrained crystal's, and the bare levels the strained film's.", "hse06_gap_eV": 1.31, "r2scan_rvv10_gap_without_spin_orbit_coupling_eV": 1.17, "spin_orbit_coupling_included": true, "bare_ionisation_energy_eV": 6.32, "bare_electron_affinity_eV": 5.01}, "fit": "2 cells of ThOSe(001) on 2 of AlAs(100), with [1-10] along [001], in 32.1 Å² and 76 atoms; the film is strained by −0.6% and −0.6% in the plane and +0.8% along its normal", "values": {"valence_offset_eV": -1.04, "conduction_offset_eV": -1.7, "work_of_separation_J_per_m2": 0.98, "shortest_distance_across_A": 2.59, "interface_dipole_eV": -0.45, "alignment": "staggered (type II), with the lower conduction edge in ThOSe and the higher valence edge in AlAs"}, "standard_errors": {}, "definitions": {"valence_offset_eV": "The film's valence edge less the substrate's.", "conduction_offset_eV": "The film's conduction edge less the substrate's.", "work_of_separation_J_per_m2": "The energy to part the interface into two relaxed slabs, with the film still strained.", "shortest_distance_across_A": "The shortest distance between an atom of the substrate and one of the film.", "interface_dipole_eV": "How far joining raises the film's levels against the substrate's, from where a common vacuum level puts them."}, "search": ["the learned potential PET-MAD, with D3's dispersion, relaxed 32 placings of 2 pairs of endings, and has a work of separation of 0.98 J/m² for this one", "AlAs(100) is made neutral by a partly filled outer plane, and ends, before relaxing and in 2 cells of its face, in Al, As₂ at 1.4 Å, Al₂ at 2.8 Å", "ThOSe ends, before relaxing and in one cell of its face, in Se, Th at 1.2 Å, O₂ at 2.5 Å"], "other_endings": ["in the same DFT with AlAs ending in As, Al₂ at 1.4 Å, As₂ at 2.8 Å, which ranks 1.01 J/m² behind: valence offset +0.78 eV, conduction offset +0.12 eV, dipole +0.44 eV and work of separation 0.27 J/m², with a bare ionisation energy of 6.66 eV for AlAs and Se–As nearest across (its joined cell's furthest atom, of As, moved 0.72 Å; less sure, for states deep in a bare slab's gap)"], "bonding": "shortest distance across 2.59 Å (Se–Al, the film's atom first); contacts within 1.17 times their covalent radii and 0.7 Å of both atoms' shortest: Se–Al 6.2 per nm² at 2.59 Å, Th–As 6.2 per nm² at 3.45 Å", "structure": {"cell_A": [[4.007, 4.007, 0.0], [-4.007, 4.007, 0.0], [0.0, 0.0, 60.48]], "symbols": "Al As As Al Al As As Al Al As As Al Al As As Al Al As As Al Al As As Al Al As As Al Se Th O O Th Se Se Th O O Th Se Se Th O O Th Se Se Th O O Th Se Se Th O O Th Se Se Th O O Th Se Se Th O O Th Se Se Th O O Th Se", "substrate_atoms": 28, "positions_from_the_learned_potential_A": [[-2.0, 6.01, 7.55], [-2.0, 3.73, 7.37], [2.0, 4.29, 7.38], [0.0, 8.01, 8.85], [-0.0, 4.0, 8.85], [-0.02, 6.01, 10.3], [0.01, 2.0, 10.3], [-2.0, 6.01, 11.71], [2.0, 6.01, 11.71], [-2.0, 4.01, 13.12], [2.0, 4.01, 13.12], [-0.0, 0.0, 14.54], [0.0, 4.01, 14.54], [-0.0, 6.01, 15.96], [0.0, 2.0, 15.96], [-2.0, 6.01, 17.38], [-2.0, 2.0, 17.38], [-2.0, 4.01, 18.79], [2.0, 4.01, 18.79], [-0.0, 0.0, 20.22], [-0.0, 4.01, 20.2], [0.0, 6.0, 21.61], [-0.0, 2.02, 21.61], [2.0, 2.01, 23.05], [-2.0, 2.01, 23.06], [-2.29, 4.01, 24.47], [2.28, 4.01, 24.47], [-0.01, 4.02, 24.99], [2.0, 4.01, 53.11], [-0.01, 2.01, 51.82], [-2.0, 2.01, 50.51], [0.0, 0.0, 50.51], [2.0, 4.01, 49.18], [-0.0, 2.01, 47.96], [2.0, 4.01, 46.01], [-0.0, 2.01, 44.78], [-2.01, 2.01, 43.44], [-0.0, 0.0, 43.44], [2.0, 4.01, 42.1], [-0.0, 2.01, 40.86], [2.0, 4.01, 38.91], [-0.0, 2.01, 37.67], [-2.01, 2.01, 36.34], [-0.0, 0.0, 36.34], [2.0, 4.01, 35.0], [-0.0, 2.01, 33.76], [2.0, 4.01, 31.81], [-0.0, 2.01, 30.61], [-2.0, 2.01, 29.27], [0.0, 0.0, 29.23], [2.0, 4.01, 27.96], [-0.0, 2.09, 26.73], [-2.01, 4.01, 53.11], [-0.01, 6.02, 51.82], [2.0, 2.01, 50.51], [0.0, 4.01, 50.51], [-2.01, 4.01, 49.18], [-0.0, 6.02, 47.96], [-2.01, 4.01, 46.01], [-0.0, 6.01, 44.78], [2.0, 2.01, 43.44], [-0.0, 4.01, 43.44], [-2.01, 4.01, 42.1], [-0.0, 6.02, 40.86], [-2.01, 4.01, 38.91], [-0.0, 6.01, 37.67], [2.0, 2.01, 36.34], [-0.0, 4.01, 36.34], [-2.01, 4.01, 35.0], [-0.0, 6.02, 33.76], [-2.01, 4.01, 31.81], [-0.0, 6.01, 30.61], [2.0, 2.01, 29.27], [0.0, 4.01, 29.3], [-2.01, 4.01, 27.96], [-0.0, 5.93, 26.73]], "relaxed_positions_A": [[-2.0, 6.01, 7.55], [-2.0, 3.73, 7.37], [2.0, 4.29, 7.38], [0.0, 8.01, 8.85], [-0.0, 4.0, 8.85], [-0.02, 6.01, 10.3], [0.01, 2.0, 10.3], [-2.0, 6.01, 11.71], [2.0, 6.01, 11.71], [-2.0, 4.01, 13.12], [2.0, 4.01, 13.12], [0.0, 0.0, 14.54], [0.0, 4.01, 14.54], [0.0, 6.01, 15.96], [0.0, 2.0, 15.96], [-2.0, 6.01, 17.38], [-2.0, 2.0, 17.38], [-2.0, 4.01, 18.79], [2.0, 4.01, 18.79], [-0.0, 0.0, 20.22], [-0.0, 4.01, 20.2], [-0.0, 6.0, 21.62], [-0.0, 2.02, 21.62], [2.0, 2.0, 23.06], [-2.0, 2.0, 23.06], [-2.28, 4.01, 24.49], [2.28, 4.01, 24.49], [-0.0, 4.01, 24.95], [2.0, 4.01, 53.12], [-0.0, 2.01, 51.83], [-2.0, 2.01, 50.52], [0.0, 0.0, 50.52], [2.0, 4.01, 49.19], [-0.0, 2.01, 47.97], [2.0, 4.01, 46.02], [-0.0, 2.01, 44.78], [-2.0, 2.01, 43.45], [-0.0, 0.0, 43.45], [2.0, 4.01, 42.11], [-0.0, 2.01, 40.87], [2.0, 4.01, 38.92], [-0.0, 2.01, 37.68], [-2.0, 2.01, 36.35], [-0.0, 0.0, 36.35], [2.0, 4.01, 35.01], [-0.0, 2.01, 33.77], [2.0, 4.01, 31.82], [-0.0, 2.01, 30.59], [-2.0, 2.01, 29.26], [-0.0, 0.0, 29.22], [2.0, 4.01, 27.93], [-0.0, 2.08, 26.69], [-2.01, 4.01, 53.12], [-0.0, 6.01, 51.83], [2.0, 2.01, 50.52], [0.0, 4.01, 50.52], [-2.01, 4.01, 49.19], [-0.0, 6.01, 47.97], [-2.0, 4.01, 46.02], [-0.0, 6.01, 44.78], [2.0, 2.01, 43.45], [-0.0, 4.01, 43.45], [-2.0, 4.01, 42.11], [-0.0, 6.01, 40.87], [-2.0, 4.01, 38.92], [-0.0, 6.01, 37.68], [2.0, 2.01, 36.35], [-0.0, 4.01, 36.35], [-2.0, 4.01, 35.01], [-0.0, 6.01, 33.77], [-2.0, 4.01, 31.82], [-0.0, 6.01, 30.59], [2.0, 2.01, 29.26], [-0.0, 4.01, 29.29], [-2.01, 4.01, 27.93], [-0.0, 5.94, 26.69]], "largest_force_eV_per_A": 0.013}, "notes_on_the_results": {"warnings": ["AlAs's bare levels, and so the dipole, are those of its partly filled plane, and may be far from a real surface's. So may the line-up, where the crystals hardly bond.", "Alone, the slab of AlAs has rearranged, moving an atom of Al by 1.4 Å, much as in the joined cell. Its bare levels are that slab's, and the work is measured against it."]}, "run_times": ["structure search with the learned potential PET-MAD and D3 (76 atoms): 136 s on 16 vCPUs (AMD EPYC).", "r²SCAN+rVV10 potentials and edges of a bulk crystal in our DFT code, 2 runs (2 to 6 atoms): 4 to 6 s each on 16 vCPUs (AMD EPYC).", "HSE06 band edges of a bulk crystal in our DFT code, 2 runs (2 to 6 atoms): 6 to 9 s each on 16 vCPUs (AMD EPYC).", "r²SCAN+rVV10 relaxation of a slab in our DFT code, 5 runs (28 to 76 atoms): 32 to 628 s each on 16 vCPUs (AMD EPYC, Intel Xeon).", "r²SCAN+rVV10 single point of a slab in our DFT code, 5 runs (28 to 76 atoms): 11 to 110 s each on 16 vCPUs (AMD EPYC, Intel Xeon)."]}